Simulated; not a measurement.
{"title": "Ordered monolayers of R–PO(OH)₂ (R = butyl) on bare ZrN(100)", "method": "Plane-wave PAW DFT in VASP 6.6.1, at 0 K with no vibrations. rev-vdW-DF2 relaxed the structures, and r²SCAN+rVV10, optB88-vdW and BEEF-vdW are single points on those. The three vdW-DFs use VASP's recommended PAW datasets at 500 eV, and r²SCAN+rVV10 harder ones at 600 eV. The single points have real-space projectors, a dipole correction and on a metal a finer mesh of k-points than the relaxations. Smearing is Gaussian, of 0.15 eV on a metal and otherwise 0.03, and energies are extrapolated to none. At each density, rigid molecules with extended chains were packed from random starts, the learned potential PET-MAD-S with D3 relaxed and varied the best of those, and DFT relaxed the lowest few. The free molecule is the lowest of up to four conformers, with its chain extended. A second search on the potential began from the lowest arrangements of the heads and their protons that it had found with ethyl tails.", "known_errors": "This kind of calculation missed our marks against measured monolayers, each of which was compared at its measured density, or else at the one with the lowest energy per molecule. For 33 layers the change of work function was off by 0.5 to 0.6 eV (69 to 87%, by the functional), mostly too negative, which is about as poor as guessing one value. Only 8 of those were measured from a clean face, and there rev-vdW-DF2 was off by 0.4 eV (56%). The tilts of 22 were off by 23° (109%), mostly too large. The thicknesses of 13 were off by 18%, and the densities of 18 by 19%, both mostly too small. The energies are unchecked. A second, harder search of 55 random layers found a packing over 0.1 eV lower for 3 of them, by up to 0.3 eV (16%). It moved their changes of work function, which depend strongly on the packing, by about 0.14 eV (12%) on average, and by up to 1.6 eV. Finer k-points moved 16 layers' energies by at most 0.02 eV (0.3% on average). The layer is a perfect crystal with at most three molecules in its cell, on a flat face. So small a cell can space the heads unevenly, which overstates a layer's crowding. A real layer has disordered chains, domains and pinholes, and may rebuild the face, as thiolates do on Cu, Ag and Au by binding adatoms. The search started from the stated form of the head, with acidic protons free to move, so another form may be lower. No barrier to forming the layer, or to its falling apart, was calculated. The energies leave out the entropy that a gas loses on binding, and any solvent, so they don't by themselves say which density forms. ", "face": {"name": "bare ZrN(100)", "made": "The slab was cut from the bulk crystal, with 4 atomic layers. The lowest 2 are held at the bulk's places. It keeps the lattice constants of r²SCAN+rVV10, and was relaxed again in each layer's own cell.", "known_error": "This slab is thin: with four more planes, one layer's change of work function went from 0.13 to 0.28 eV, and the energy moved by at most 0.05 eV (4%)."}, "molecule": {"formula": "C₄H₁₁O₃P", "smiles": "OP(=O)(O)CCCC", "R": "butyl"}, "equation": "R–PO(OH)₂ → RPO₃H* + ½ H₂", "notation": "* marks what is on the face, and a negative energy is downhill from the clean face and the gas. A tilt is from the face's normal, and the thickness runs from the clean face's highest atom to each molecule's highest, both other than H, and is averaged over the cell's molecules. The change of work function is that of the vacuum level over the face, against that under the slab.", "layers": [{"molecules_per_nm²": 4.77, "area_per_molecule_Å²": 21.0, "molecules_in_the_cell": 1, "k_points": "9×9", "energy_of_the_equation_per_molecule_eV": {"rev-vdW-DF2": -4.12, "r²SCAN+rVV10": -4.46, "optB88-vdW": -4.5, "BEEF-vdW": -3.74}, "energy_per_area_in_rev-vdW-DF2_eV_per_nm²": -19.7, "change_of_work_function_eV": {"rev-vdW-DF2": 0.18, "r²SCAN+rVV10": 0.32, "optB88-vdW": 0.23, "BEEF-vdW": 0.27}, "work_function_of_the_clean_slab_eV": {"rev-vdW-DF2": 2.73, "r²SCAN+rVV10": 2.28, "optB88-vdW": 2.71, "BEEF-vdW": 2.71}, "tilt_of_each_tail_degrees": [25], "thickness_Å": 7.9, "gauche_bonds_within_the_cell's_tails": 0, "each_molecule's_bonds_to_the_face_Å": ["O–Zr 2.14, O–Zr 2.25"], "packings_relaxed_with_the_potential": 235, "DFT's_other_packings_above_it_eV_per_molecule": [0.02, 0.08]}, {"molecules_per_nm²": 3.82, "area_per_molecule_Å²": 26.2, "molecules_in_the_cell": 2, "k_points": "4×9", "energy_of_the_equation_per_molecule_eV": {"rev-vdW-DF2": -4.11, "r²SCAN+rVV10": -4.44, "optB88-vdW": -4.47, "BEEF-vdW": -3.7}, "energy_per_area_in_rev-vdW-DF2_eV_per_nm²": -15.7, "change_of_work_function_eV": {"rev-vdW-DF2": 0.18, "r²SCAN+rVV10": 0.32, "optB88-vdW": 0.23, "BEEF-vdW": 0.26}, "work_function_of_the_clean_slab_eV": {"rev-vdW-DF2": 2.73, "r²SCAN+rVV10": 2.29, "optB88-vdW": 2.7, "BEEF-vdW": 2.7}, "tilt_of_each_tail_degrees": [71, 53], "thickness_Å": 6.3, "gauche_bonds_within_the_cell's_tails": 0, "each_molecule's_bonds_to_the_face_Å": ["O–Zr 2.16, O–Zr 2.24", "O–Zr 2.21, O–Zr 2.23"], "packings_relaxed_with_the_potential": 236, "DFT's_other_packings_above_it_eV_per_molecule": [0.02, 0.06, 0.11]}, {"molecules_per_nm²": 3.18, "area_per_molecule_Å²": 31.4, "molecules_in_the_cell": 1, "k_points": "6×10", "energy_of_the_equation_per_molecule_eV": {"rev-vdW-DF2": -4.15, "r²SCAN+rVV10": -4.48, "optB88-vdW": -4.5, "BEEF-vdW": -3.79}, "energy_per_area_in_rev-vdW-DF2_eV_per_nm²": -13.2, "change_of_work_function_eV": {"rev-vdW-DF2": 0.21, "r²SCAN+rVV10": 0.34, "optB88-vdW": 0.26, "BEEF-vdW": 0.28}, "work_function_of_the_clean_slab_eV": {"rev-vdW-DF2": 2.73, "r²SCAN+rVV10": 2.28, "optB88-vdW": 2.7, "BEEF-vdW": 2.7}, "tilt_of_each_tail_degrees": [68], "thickness_Å": 5.8, "gauche_bonds_within_the_cell's_tails": 0, "each_molecule's_bonds_to_the_face_Å": ["O–Zr 2.19, O–Zr 2.25"], "packings_relaxed_with_the_potential": 240, "DFT's_other_packings_above_it_eV_per_molecule": [0.04, 0.11]}], "between_the_densities": {"molecules_per_nm²_with_the_lowest_energy_per_molecule": {"rev-vdW-DF2": 3.18, "r²SCAN+rVV10": 3.18, "optB88-vdW": 4.77, "BEEF-vdW": 3.18}, "one_density_is_within_0.05_eV_of_the_lowest_in_every_method": true, "energy_of_each_added_molecule_eV": {"from 3.18 to 3.82 per nm²": {"rev-vdW-DF2": -3.9, "r²SCAN+rVV10": -4.2, "optB88-vdW": -4.3, "BEEF-vdW": -3.3}, "from 3.82 to 4.77 per nm²": {"rev-vdW-DF2": -4.2, "r²SCAN+rVV10": -4.5, "optB88-vdW": -4.6, "BEEF-vdW": -3.9}}, "note": "An added molecule's energy is a small difference between two layers, which magnifies their errors several times."}, "structure_of_one_layer": {"molecules_per_nm²": 4.77, "cell_Å": [[4.488, 0.898, 0.0], [-0.898, 4.488, 0.0], [0.0, 0.0, 36.0]], "atoms_Å": ["Zr -0.45 2.24 1.00 held", "N 1.80 2.69 1.00 held", "Zr 1.80 2.69 3.29 held", "N -0.45 2.24 3.29 held", "Zr -0.45 2.25 5.57", "N 1.80 2.69 5.65", "Zr 1.79 2.69 7.92", "N 2.23 0.43 7.85", "Zr 2.24 0.45 1.00 held", "N 0.00 0.00 1.00 held", "Zr 0.00 0.00 3.29 held", "N 2.24 0.45 3.29 held", "Zr 2.24 0.45 5.58", "N -0.00 0.00 5.64", "Zr 0.00 -0.00 7.92", "N -0.44 2.26 7.83", "O 2.32 0.35 11.49", "P 3.06 1.61 10.89", "O 4.22 1.11 10.03", "O 2.06 2.54 10.15", "C 3.71 2.50 12.31", "C 2.76 2.66 13.51", "C 3.40 3.49 14.62", "C 2.47 3.71 15.81", "H 1.56 4.00 10.95", "H 4.04 3.48 11.93", "H 4.63 1.95 12.61", "H 2.49 1.66 13.90", "H 1.83 3.15 13.19", "H 3.72 4.46 14.21", "H 4.33 2.99 14.96", "H 2.96 4.30 16.61", "H 1.56 4.26 15.50", "H 2.15 2.75 16.25"]}, "run_times": ["rev-vdW-DF2 relaxation of a molecule in VASP, with the learned potential PET-MAD-S choosing the steps, 4 runs (19 atoms): 325 to 1,616 s each on 32 vCPUs (AMD EPYC).", "single points of a molecule in VASP, in rev-vdW-DF2, optB88-vdW, BEEF-vdW (19 atoms): 177 s on 32 vCPUs (Intel Xeon).", "single points of a molecule in VASP, in r²SCAN+rVV10 (19 atoms): 283 s on 32 vCPUs (AMD EPYC).", "rev-vdW-DF2 relaxation of a molecule in VASP, with the learned potential PET-MAD-S choosing the steps (2 atoms): 160 s on 8 vCPUs (AMD EPYC).", "single points of a molecule in VASP, in rev-vdW-DF2, optB88-vdW, BEEF-vdW (2 atoms): 206 s on 8 vCPUs (AMD EPYC).", "single points of a molecule in VASP, in r²SCAN+rVV10 (2 atoms): 183 s on 8 vCPUs (AMD EPYC).", "search over packings with the learned potential PET-MAD-S and D3, 12 runs (28 to 42 atoms): 121 to 481 s each on 16 vCPUs (AMD EPYC).", "rev-vdW-DF2 relaxation in VASP, with the learned potential PET-MAD-S choosing the steps, 13 runs (16 to 42 atoms): 381 to 1,725 s each on 16 vCPUs (AMD EPYC, Intel Xeon).", "single points in VASP, in rev-vdW-DF2, optB88-vdW, BEEF-vdW, 6 runs (16 to 42 atoms): 903 to 2,267 s each on 16 vCPUs (AMD EPYC).", "single points in VASP, in r²SCAN+rVV10, 6 runs (16 to 76 atoms): 1,173 to 3,415 s each on 32 vCPUs (AMD EPYC).", "single points in VASP, in rev-vdW-DF2, with spin, 2 runs (34 to 42 atoms): 695 to 887 s each on 16 vCPUs (AMD EPYC).", "search over packings with the learned potential PET-MAD-S and D3, 6 runs (64 to 76 atoms): 342 to 752 s each on 32 vCPUs (AMD EPYC, Intel Xeon).", "rev-vdW-DF2 relaxation in VASP, with the learned potential PET-MAD-S choosing the steps, 4 runs (76 atoms): 1,062 to 3,197 s each on 32 vCPUs (AMD EPYC, Intel Xeon).", "single points in VASP, in rev-vdW-DF2, optB88-vdW, BEEF-vdW, 2 runs (76 atoms): 2,735 to 2,859 s each on 32 vCPUs (Intel Xeon).", "single points in VASP, in rev-vdW-DF2, with spin (76 atoms): 950 s on 32 vCPUs (AMD EPYC)."]}